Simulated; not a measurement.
{"formula": "Sr3SiO", "space_group": "Imma", "property": "Seebeck coefficient against doping and temperature", "of": {"carriers": "electrons"}, "method": {"name": "Boltzmann equation at a constant relaxation time, on r²SCAN's bands with spin–orbit coupling and without rVV10", "program": "The DFT code and BoltzTraP2 26.3.1", "known_error": "In our tests on 18 doped crystals with gaps under 1 eV in r²SCAN, it missed 76 measured coefficients by 24 μV/K in the median, and nine in ten by under 100."}, "notes": ["BoltzTraP2 interpolated the bands from 173 k-points that symmetry leaves distinct, and misses further points near the edges by about 2 meV.", "Each mass is that of one parabolic band with as many electrons and the same conductivity or Seebeck coefficient. Those are of the electrons alone, and count the undoped crystal's own among them.", "The values without an axis are for grains of all orientations side by side.", "While one sign of carrier conducts, the coefficient depends on how the relaxation time changes with energy, and not on its length. The second set of values has scattering in proportion to the density of states, which in doped crystals missed measurements by more, nearly always falling short, and sometimes had the wrong sign.", "The highest power factor is sought among the dopings of 10¹⁷ to 10²¹ per cm³ that give the coefficient the carriers' own sign, and leave the Fermi level within 0.5 eV of the gap.", "Doping only moves the Fermi level in the static crystal's bands, which is crude at 10²¹ per cm³. Phonon drag and polarons are left out, and whether the crystal can be so doped or so heated isn't calculated.", "The remaining notes are on the crystal's structure and ground state.", "A measured crystal that otherwise matches it is reported with a distortion to a lower symmetry, which the calculated one lacks."], "caution": "Some of these results are doubtful; see the notes after them.", "values": {"net_doping_per_cm3": [1e+18, 1e+19, 1e+20, 1e+21], "seebeck_coefficient_microvolt_per_K": {"300 K": [-362, -180, -62, null], "600 K": [-307, -274, -119, null], "900 K": [-28, -241, -166, -66]}, "seebeck_coefficient_with_scattering_by_density_of_states_microvolt_per_K": {"300 K": [-278, -113, -20, null], "600 K": [-249, -197, -54, null], "900 K": [-60, -185, -90, -17]}, "seebeck_coefficient_by_axis_microvolt_per_K": {"a": {"300 K": [-371, -186, -62, null], "600 K": [-326, -278, -119, null], "900 K": [-57, -252, -167, -69]}, "b": {"300 K": [-344, -169, -62, null], "600 K": [-288, -267, -119, null], "900 K": [9, -224, -166, -67]}, "c": {"300 K": [-371, -185, -63, null], "600 K": [-307, -277, -120, null], "900 K": [-36, -244, -166, -62]}}, "conductivity_over_relaxation_time_1e18_per_ohm_m_s": {"300 K": [0.14, 1.3, 8.8, null], "600 K": [0.14, 1.0, 8.1, null], "900 K": [0.66, 1.1, 7.2, 44]}, "conductivity_over_relaxation_time_by_axis_1e18_per_ohm_m_s": {"a": {"300 K": [0.14, 1.3, 9.5, null], "600 K": [0.15, 1.1, 8.6, null], "900 K": [0.66, 1.1, 7.8, 47]}, "b": {"300 K": [0.14, 1.2, 7.8, null], "600 K": [0.14, 0.95, 7.2, null], "900 K": [0.64, 0.98, 6.5, 40]}, "c": {"300 K": [0.13, 1.3, 9.1, null], "600 K": [0.15, 1.0, 8.3, null], "900 K": [0.67, 1.1, 7.5, 44]}}, "undoped_seebeck_coefficient_microvolt_per_K": {"300 K": -25, "600 K": 12, "900 K": 17}, "undoped_seebeck_coefficient_with_scattering_by_density_of_states_microvolt_per_K": {"300 K": 122, "600 K": -4, "900 K": -30}, "undoped_seebeck_coefficient_by_axis_microvolt_per_K": {"a": {"300 K": -22, "600 K": -24, "900 K": -12}, "b": {"300 K": -136, "600 K": 45, "900 K": 55}, "c": {"300 K": 65, "600 K": 15, "900 K": 9}}, "undoped_conductivity_over_relaxation_time_1e18_per_ohm_m_s": {"300 K": 0.00078, "600 K": 0.099, "900 K": 0.65}, "undoped_conductivity_over_relaxation_time_by_axis_1e18_per_ohm_m_s": {"a": {"300 K": 0.00079, "600 K": 0.097, "900 K": 0.65}, "b": {"300 K": 0.0007, "600 K": 0.096, "900 K": 0.64}, "c": {"300 K": 0.00085, "600 K": 0.1, "900 K": 0.66}}, "undoped_carriers_of_each_sign_per_cm3": {"300 K": 2900000000000000.0, "600 K": 4.7e+17, "900 K": 3.8e+18}, "fermi_level_above_the_conduction_band_bottom_eV": {"300 K": [-0.04, 0.03, 0.17, null], "600 K": [-0.14, -0.02, 0.15, null], "900 K": [-0.17, -0.09, 0.11, 0.5]}, "conductivity_mass_in_electron_masses": {"300 K": [0.21, 0.22, 0.32, null], "600 K": [0.27, 0.28, 0.35, null], "900 K": [0.33, 0.34, 0.39, 0.64]}, "seebeck_mass_in_electron_masses": {"300 K": [0.36, 0.37, 0.46, null], "600 K": [0.41, 0.42, 0.48, null], "900 K": [0.47, 0.47, 0.51, 0.75]}, "highest_power_factor_over_relaxation_time_1e10_W_per_m_K2_s": {"300 K": 4.3, "600 K": 12, "900 K": 21}, "doping_at_that_power_factor_per_cm3": {"300 K": 2e+19, "600 K": 7e+19, "900 K": 2e+20}, "seebeck_coefficient_at_that_power_factor_microvolt_per_K": {"300 K": -135, "600 K": -138, "900 K": -133}, "gap_of_these_bands_eV": 0.37}, "structure": {"cell": {"a": 7.077, "b": 10.032, "c": 7.121}, "sites": [["Sr", "4e", 0, 0.25, 0.0594], ["Sr", "8g", 0.25, 0.5308, 0.25], ["Si", "4e", 0, 0.25, 0.504], ["O", "4a", 0, 0, 0]], "relaxed_in": "r²SCAN+rVV10", "starting_structure": "a guess, made by putting other elements into another crystal's structure, and relaxing or resizing it with learned potentials"}, "ground_state": {"method": "r²SCAN+rVV10", "program": "dft", "energy_above_hull_meV_per_atom": 0, "magnetic_order": "none"}, "notes_on_the_results": {"notes": ["The undoped crystal's own electrons and holes change the coefficient by 10 μV/K or more up to 10¹⁸ per cm³ at 600 K and up to 10¹⁹ at 900 K, and the second set's often at heavier doping and lower temperature too. Those values hang on the gap, and on giving electrons and holes the same relaxation time. r²SCAN usually makes a gap too narrow. HSE06 gives these bands a gap of 0.58 eV.", "The bands have a gap of 0.37 eV, against a gap of 0.37 eV without spin–orbit coupling.", "Within 0.3 eV of their bottom, the conduction bands have minima at Γ (one valley) and at Γ (one valley, 0.02 eV higher).", "The undoped values hang on the gap, and the coefficient above all on the assumption that electrons and holes have the same relaxation time. At 300, 600 and 900 K the two sets disagree even in its sign, so the bands alone don't settle it. At 300 K they hold only for a perfect crystal, since a real one's defects can outnumber so few carriers.", "A null Seebeck coefficient at one doping is where the Fermi level would lie over 0.5 eV beyond the gap, which wasn't calculated.", "The remaining notes are on the crystal's structure and ground state.", "In r²SCAN+rVV10, a gap as narrow as this crystal's is often half the real one, or less."]}, "run_times": {"this_property": ["r²SCAN single point, 2 runs (10 atoms): 7 s (48 k-points) and 9 s (144 k-points) on 4 vCPUs (AMD EPYC).", "r²SCAN single point with band energies (10 atoms, 108 k-points, bands at 98 k-points): 9 s on 16 vCPUs (AMD EPYC).", "r²SCAN single point with band energies, 2 runs (10 atoms, 108 k-points, bands at 5 k-points): 9 to 10 s each on 4 vCPUs (AMD EPYC).", "r²SCAN+SOC single point with band energies, 4 runs (10 atoms, 4×4×4 k-mesh): from 9 s (bands at 64 k-points) to 16 s (bands at 55 k-points) on 16 vCPUs (AMD EPYC), summing to 56 s.", "BoltzTraP2, band interpolation and Boltzmann transport (10 atoms, 14 bands, 173 irreducible k-points): 14 s on 4 vCPUs (AMD EPYC).", "BoltzTraP2, band interpolation and search for valleys (10 atoms, 14 bands, 173 irreducible k-points): 9 s on 4 vCPUs (AMD EPYC).", "Together these used 21 vCPU-minutes."]}}